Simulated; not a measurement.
{"property": "ideal shear strength", "host": "TiSi2", "host_structure": "C40", "load": "shear on (1 1 -2 1) along [-1 2 -1 -3]", "series": ["Ideal strengths of C40 TiSi2", "The ideal strength of C40 crystals in shear on (1 1 -2 1) along [-1 2 -1 -3]"], "definition": "The crystal's (1 1 -2 1) planes, whose normal is z, are sheared evenly towards [-1 2 -1 -3], which is x, with its atoms and the other five stresses relaxed. The ideal strength is the first peak of the true stress against the engineering strain, along a path that keeps the cell's periodicity and the symmetry that the load leaves. It is an upper bound for a crystal with no defects, and real ones usually fail far below it.", "method": "r²SCAN, PBEsol and RPBE each relaxed the crystal and followed its own path, in VASP 6.6.1 (a patched build), in a cell of 9 atoms with 972 k-points and Methfessel–Paxton smearing of 0.2 eV. All values are from plane waves to 600 eV and the PAW datasets Ti_sv_GW and Si. Stresses were corrected for the basis's Pulay stress. An optimiser of ours relaxed whatever the load's symmetry leaves free, until what was left should change the stress by about 1% or 0.02 GPa, though a point, even the peak, can be some 6% high where the crystal is about to give way. The highest point was then nudged, within that symmetry, and relaxed again more tightly. A fall of under 2% or 0.12 GPa isn't counted as a peak. The peak is the highest calculated point, so its strain can be off by half a step, and its stress can be about 2% low. The runs had no spin, and at the highest stress a start from parallel moments found no lower state. r²SCAN's path was tested near its highest stress, and further back if it was unstable there. The test took the phonons by finite displacements (Phonopy), at Γ alone, and long waves in every direction from the elastic constants under that stress. It misses instabilities at other wavevectors, and any that has healed by that strain. Wavevectors are in the conventional cell's reciprocal vectors. There is no spin–orbit coupling, zero-point motion or temperature.", "known_errors": "On the cases calculated so far, the main method missed its check against published measurements, most of them taken from abstracts or at second hand: a crystal's lowest limit in shear differed from the stress at an indenter's first pop-in by 38% (1.9 GPa) at the median of 22 crystals, and was the higher in 12, and the order was right in 83% of the pairs whose measurements differ by over 30%. In a sample of cases, a finer k-mesh with less smearing moved most peaks by under 1%, but several metals' by up to 7%. Where a curve pauses, the mesh can also decide whether that pause counts as the first peak, and so change the value severalfold. Single points in a second code, our DFT code, on the same structures gave most peak stresses within 2%, and all over 1 GPa within 6%. A metal's first slope is less certain than its peak. ", "peak_stress_GPa": {"r2SCAN": 16.5, "PBEsol": 16.7, "RPBE": 14.5}, "agreement": "The methods span 2.2 GPa, or 14% of their mean size.", "strain_at_the_peak_percent": {"r2SCAN": 24.5, "PBEsol": 26.8, "RPBE": 24.5}, "how_the_path_ends": {"r2SCAN, PBEsol and RPBE": "The stress passes through a smooth peak."}, "earlier_instability": "In r²SCAN no tested phonon or long wave is clearly unstable at a strain of 24.5%, where the stress is 100% of its highest.", "peak_stress_over_modulus_under_this_load_r2SCAN": 0.133, "unstrained_crystal": {"space_group": "P6_222 (180)", "conventional_cell_to_which_the_indices_refer": {"r2SCAN": {"a_ang": 4.706, "c_ang": 6.559, "gamma": 120.0}, "PBEsol": {"a_ang": 4.687, "c_ang": 6.544, "gamma": 120.0}, "RPBE": {"a_ang": 4.756, "c_ang": 6.626, "gamma": 120.0}}, "modulus_under_this_load_from_the_elastic_constants_r2SCAN_GPa": 124, "the_same_from_a_parabola_through_the_path's_first_three_points_r2SCAN_GPa": 124, "structure_r2SCAN": {"cell_ang": [[-1.372, -3.919, 2.215], [2.744, 3.117, 2.215], [-5.329, 3.117, 2.215]], "atoms_ang": ["Ti -3.350 -0.401 2.215", "Ti 0.484 2.078 1.477", "Ti -3.755 2.196 4.061", "Si -2.000 1.932 2.181", "Si 0.484 0.480 3.726", "Si -2.362 4.578 4.061", "Si -1.957 0.382 4.464", "Si -0.888 -0.243 1.442", "Si -5.148 -0.185 4.061"]}}, "path_r2SCAN": {"columns": ["strain_percent", "stress_GPa", "energy_meV_per_atom", "volume_change_percent", "strain_along_z_percent", "the_Ti–Si_bond_that_stretches_most_ang"], "rows": ["0.0 | 0.0 | 0.0 | 0.0 | 0.0 | 2.697", "1.4 | 1.72 | 1.1 | 0.1 | -0.1 | 2.708", "3.5 | 4.26 | 6.6 | 0.2 | -0.2 | 2.727", "7.0 | 8.17 | 25.8 | 0.4 | -0.4 | 2.764", "10.5 | 11.2 | 56.0 | 0.7 | -0.5 | 2.808", "14.0 | 13.1 | 94.2 | 1.1 | -0.7 | 2.859", "17.5 | 14.1 | 136.8 | 1.5 | -1.0 | 2.919", "21.0 | 15.6 | 183.2 | 2.3 | -0.7 | 2.986", "24.5 | 16.5 | 234.0 | 3.4 | 0.2 | 3.094", "26.2 | 16.5 | 260.1 | 4.1 | 0.8 | 3.165", "28.0 | 14.6 | 286.3 | 6.0 | 2.4 | 3.352"]}, "tests_of_stability_r2SCAN": {"columns": ["strain_percent", "lowest_phonon", "stiffness_of_the_softest_long_wave_GPa"], "rows": ["24.5 | 2.65 THz at Γ | 8.7"]}, "path_PBEsol_strain_percent_and_stress_GPa": "0.0 0.0; 1.4 1.65; 3.5 4.07; 7.0 7.79; 10.5 10.7; 14.0 12.5; 17.5 13.7; 21.0 15.4; 24.5 16.5; 26.8 16.7; 28.0 16.7; 29.8 16.3; 31.5 15.5", "path_RPBE_strain_percent_and_stress_GPa": "0.0 0.0; 1.4 1.53; 3.5 3.78; 7.0 7.25; 10.5 9.96; 14.0 11.7; 17.5 12.6; 21.0 13.8; 24.5 14.5; 28.0 14.3; 31.5 7.4", "at_the_highest_stress_r2SCAN": {"space_group": "P1 (1)", "stresses_xx_yy_zz_yz_xz_xy_GPa_tension_positive": [-0.01, 0.0, 0.0, 0.0, 16.5, 0.0], "bonds_in_the_cell_with_their_lengths_unstrained_and_here_ang": ["1 Si–Si: 2.63 to 3.01", "1 Ti–Si: 2.70 to 3.09", "1 Ti–Si: 2.70 to 3.05", "1 Ti–Si: 2.70 to 3.03", "1 Ti–Si: 2.70 to 3.01", "1 Ti–Si: 2.76 to 3.06", "1 Si–Si: 2.76 to 3.01", "27 more sets", "1 Ti–Si: 2.59 to 2.48", "2 Ti–Si: 2.59 to 2.47", "1 Si–Si: 2.55 to 2.42"], "new_neighbours_ang": ["1 Ti–Ti: 2.71", "1 Si–Si: 2.73", "1 Si–Si: 2.79", "1 Si–Si: 2.80", "1 Ti–Ti: 2.86", "1 Si–Si: 2.88"], "structure": {"cell_ang": [[-0.732, -4.043, 2.219], [3.21, 3.215, 2.219], [-4.867, 3.215, 2.219]], "atoms_ang": ["Ti -2.888 -0.374 2.045", "Ti 0.905 2.201 1.535", "Ti -2.869 2.168 4.140", "Si -1.547 2.018 2.060", "Si 1.430 0.625 3.802", "Si -1.535 4.578 4.120", "Si -0.977 0.413 4.299", "Si -0.388 -0.229 1.554", "Si -4.119 -0.243 4.177"]}}, "run_times": ["r²SCAN relaxation of the crystal, in VASP (9 atoms): 406 s on 32 vCPUs (Intel Xeon).", "r²SCAN relaxations along the path, in VASP, 5 runs (9 atoms): 1,337 to 2,467 s each on 32 vCPUs (AMD EPYC).", "r²SCAN single point at the peak, and a trial of moments, in VASP (9 atoms): 1,082 s on 32 vCPUs (AMD EPYC).", "r²SCAN phonons and stiffness of the unstrained crystal, in VASP (36 atoms): 4,955 s on 32 vCPUs (AMD EPYC).", "r²SCAN phonons and stiffness of the strained crystal, in VASP (9 atoms): 8,528 s on 32 vCPUs (AMD EPYC).", "PBEsol relaxation of the crystal, in VASP (9 atoms): 133 s on 32 vCPUs (AMD EPYC).", "PBEsol relaxations along the path, in VASP, 3 runs (9 atoms): 1,246 to 1,353 s each on 32 vCPUs (AMD EPYC, Intel Xeon).", "RPBE relaxation of the crystal, in VASP (9 atoms): 125 s on 32 vCPUs (AMD EPYC).", "RPBE relaxations along the path, in VASP, 4 runs (9 atoms): 679 to 2,048 s each on 32 vCPUs (AMD EPYC, Intel Xeon)."]}